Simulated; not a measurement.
{"material": "Fm-3m SrS(100) on F-43m AlAs(100)", "family": "junctions of semiconductors and insulators", "design": {"substrate": "AlAs", "film": "SrS", "fit": 1}, "method": "One abrupt interface between two stoichiometric slabs in vacuum, at 0 K, with the film strained to the substrate. Indices are on the axes of each space group's standard setting. Each crystal was relaxed beforehand in r²SCAN+rVV10 in VASP. The learned potential PET-MAD ranked its faces and endings, and with D3 chose the arrangement, and but for magnetic metals and some other magnets set the film's thinning and inner displacements and each slab's far face, which DFT holds as they are. r²SCAN+rVV10 in our DFT code (PAW, 480 eV, dipole correction) relaxed up to 6 Å on each side of the interface, and the same atoms of each slab alone, for up to three pairs of endings. The values are those of the pair with the highest work of separation less the cost of its two cuts, which is the potential's less what the bare slabs gain in DFT. Band edges are those of the unstrained bulk crystals in HSE06, plus any spin–orbit shift from r²SCAN in VASP, lined up by the atoms' potentials in each slab's middle, and followed to the interface along any field there.", "check_against_measurements": {"summary": "The valence offsets were compared with published measurements on 103 pairs, whatever face was measured, and the conduction offsets on 40, many of them derived from measured gaps. They were 0.91 and 0.93 eV off (root mean square). Half of the valence offsets were within 0.38 eV, but 19 missed by over 1 eV, and the worst by 3.9 eV. Sorted afterwards, those with a face that is said to be made neutral by a partly filled plane, or with a warning of a field, did no better than predicting no change, and those with a gap of over 6 eV were about 1.2 eV off. The work and the dipole are unchecked. About a fifth of the library was added after this comparison: most of its magnets, ordered alloys and semimetals, every crystal of over 24 atoms, and those with Pr, Nd or a noble gas.", "properties": {"valence offset": {"bar": "missed, with a mean error in a change of 0.92 eV, against a bar of 0.35 and 1.76 for predicting no change", "least_change_taken_as_resolved": "0.95 eV"}, "conduction offset": {"bar": "missed, with a mean error in a change of 0.70 eV, against a bar of 0.35 and 1.42 for predicting no change", "least_change_taken_as_resolved": "0.95 eV"}}}, "known_limit": "Our DFT code often warns that a k-mesh, which is shifted off Γ, lacks the crystal's symmetry. For 107 bulk crystals with that warning, the HSE06 gaps were within 0.1 eV of VASP's. Its effect on the slabs is untested.", "warnings": ["Nothing tests how far the two crystals would react in time, or whether this interface could be grown. Other faces, endings or oxygen contents can give very different values."], "caution": "Some of these results are doubtful; see the notes after them.", "substrate": {"formula": "AlAs", "space_group": "F-43m", "lattice_lengths_A": [5.667, 5.667, 5.667], "face": "(100)", "cells_in_the_ending": 2, "outer_planes_before_relaxing": "Al, As₂ at 1.4 Å, Al₂ at 2.8 Å", "on_the_relaxed_bare_face": "each element's outermost atom lies at a depth of 0.0 Å for As and 0.1 Å for Al", "hse06_gap_eV": 1.98, "r2scan_rvv10_gap_without_spin_orbit_coupling_eV": 1.76, "spin_orbit_coupling_included": true, "bare_ionisation_energy_eV": 5.73, "bare_electron_affinity_eV": 3.75}, "film": {"formula": "SrS", "space_group": "Fm-3m", "lattice_lengths_A": [6.025, 6.025, 6.025], "face": "(100)", "cells_in_the_ending": 1, "outer_planes_before_relaxing": "SrS, SrS at 3.0 Å", "on_the_relaxed_bare_face": "each element's outermost atom lies at a depth of 0.0 Å for S and 0.0 Å for Sr", "note": "The lattice lengths are the unstrained crystal's, and the bare levels the strained film's.", "hse06_gap_eV": 3.42, "r2scan_rvv10_gap_without_spin_orbit_coupling_eV": 2.86, "spin_orbit_coupling_included": true, "bare_ionisation_energy_eV": 5.09, "bare_electron_affinity_eV": 1.67}, "fit": "9 cells of SrS(100) on 10 of AlAs(100), with [01-1] along [02-1], in 160.6 Å² and 248 atoms; the film is strained by −0.9% and −0.9% in the plane and +0.5% along its normal", "values": {"valence_offset_eV": -1.68, "conduction_offset_eV": -0.24, "work_of_separation_J_per_m2": 0.63, "shortest_distance_across_A": 2.33, "interface_dipole_eV": -2.32, "alignment": "staggered (type II), with the lower conduction edge in SrS and the higher valence edge in AlAs"}, "standard_errors": {}, "definitions": {"valence_offset_eV": "The film's valence edge less the substrate's.", "conduction_offset_eV": "The film's conduction edge less the substrate's.", "work_of_separation_J_per_m2": "The energy to part the interface into two relaxed slabs, with the film still strained.", "shortest_distance_across_A": "The shortest distance between an atom of the substrate and one of the film.", "interface_dipole_eV": "How far joining raises the film's levels against the substrate's, from where a common vacuum level puts them."}, "search": ["the learned potential PET-MAD, with D3's dispersion, relaxed 32 placings of 2 pairs of endings, and has a work of separation of 0.62 J/m² for this one", "AlAs(100) is made neutral by a partly filled outer plane, and ends, before relaxing and in 2 cells of its face, in Al, As₂ at 1.4 Å, Al₂ at 2.8 Å", "SrS ends, before relaxing and in one cell of its face, in SrS, SrS at 3.0 Å"], "other_endings": ["in the same DFT with AlAs ending in As, Al₂ at 1.4 Å, As₂ at 2.8 Å, which ranks 0.64 J/m² behind: valence offset +0.41 eV, conduction offset +1.85 eV, dipole −1.16 eV and work of separation 0.31 J/m², with a bare ionisation energy of 6.66 eV for AlAs and S–As nearest across (its joined cell's furthest atom, of As, moved 0.72 Å; less sure, for states deep in a bare slab's gap)"], "bonding": "shortest distance across 2.33 Å (S–Al, the film's atom first); contacts within 1.17 times their covalent radii and 0.7 Å of both atoms' shortest: S–Al 3.1 per nm² at 2.33–2.40 Å, Sr–As 5.0 per nm² at 3.13–3.32 Å", "structure": {"cell_A": [[-4.007, 12.022, 0.0], [-12.022, -4.007, 0.0], [0.0, 0.0, 50.4]], "symbols": "Al As As Al Al As As Al Al As As Al Al As As Al Al As As Al Al As As Al Al As As Al Al As As Al Al As As Al Al As As Al Al As As Al Al As As Al Al As As Al Al As As Al Al As As Al Al As As Al Al As As Al Al As As Al Al As As Al Al As As Al Al As As Al Al As As Al Al As As Al Al As As Al Al As As Al Al As As Al Al As As Al Al As As Al Al As As Al Al As As Al Al As As Al Al As As Al Al As As Al Al As As Al Al As As Al Sr S Sr S Sr S Sr S Sr S Sr S Sr S Sr S Sr S Sr S Sr S Sr S Sr S Sr S Sr S Sr S Sr S Sr S Sr S Sr S Sr S Sr S Sr S Sr S Sr S Sr S Sr S Sr S Sr S Sr S Sr S Sr S Sr S Sr S Sr S Sr S Sr S Sr S Sr S Sr S Sr S Sr S Sr S Sr S Sr S Sr S Sr S Sr S Sr S Sr S Sr S Sr S Sr S Sr S", "substrate_atoms": 140, "positions_from_the_learned_potential_A": [[-10.02, 6.01, 7.72], [-10.02, 3.73, 7.55], [-6.01, 4.29, 7.55], [-12.02, 4.01, 9.02], [-8.01, 4.0, 9.02], [-8.03, 6.01, 10.47], [-8.0, 2.0, 10.47], [-10.02, 6.01, 11.88], [-10.02, 2.0, 11.88], [-10.02, 4.01, 13.3], [-6.01, 4.01, 13.3], [-8.01, 0.0, 14.71], [-8.01, 4.01, 14.71], [-8.01, 6.01, 16.13], [-8.01, 2.0, 16.13], [-10.02, 6.01, 17.55], [-10.02, 2.0, 17.55], [-10.02, 4.01, 18.96], [-6.01, 4.01, 18.96], [-8.01, 0.0, 20.36], [-8.02, 4.08, 20.36], [-8.05, 6.04, 21.86], [-7.93, 2.06, 21.7], [-5.91, 2.09, 23.11], [-5.98, 6.05, 23.2], [-9.87, 3.86, 24.79], [-5.43, 4.07, 24.57], [-7.53, 3.48, 25.4], [-10.02, -2.0, 7.72], [-14.02, 7.74, 7.55], [-10.02, 8.3, 7.55], [-16.03, 8.01, 9.02], [-12.02, 8.01, 9.02], [-8.03, -2.01, 10.47], [-12.01, 6.01, 10.47], [-10.02, -2.0, 11.88], [-14.03, 6.01, 11.88], [-14.03, 8.01, 13.3], [-10.02, 8.01, 13.3], [-12.02, 4.01, 14.71], [-12.02, 8.01, 14.71], [-8.01, -2.0, 16.13], [-12.02, 6.01, 16.13], [-10.02, -2.0, 17.55], [-14.03, 6.01, 17.55], [-14.03, 8.01, 18.96], [-10.02, 8.01, 18.96], [-12.01, 4.01, 20.39], [-12.01, 7.95, 20.37], [-8.1, -2.06, 21.71], [-11.99, 5.99, 21.86], [-10.02, 6.01, 23.39], [-6.16, -1.96, 23.16], [-14.6, 7.95, 24.57], [-10.16, 8.17, 24.79], [-12.51, 8.56, 25.4], [-14.02, 2.01, 7.72], [-2.0, 3.73, 7.55], [-10.02, 0.29, 7.55], [-4.01, 4.01, 9.02], [-12.02, -0.0, 9.02], [-12.04, 2.0, 10.47], [-12.01, -2.01, 10.47], [-2.0, 6.01, 11.88], [-2.0, 2.0, 11.88], [-2.0, 4.01, 13.3], [-10.02, 0.0, 13.3], [-0.0, 0.0, 14.71], [-12.02, 0.0, 14.71], [-12.02, 2.0, 16.13], [-12.02, -2.0, 16.13], [-14.03, 2.0, 17.55], [-2.0, 2.0, 17.55], [-2.0, 4.01, 18.96], [-10.02, 0.0, 18.96], [-4.01, 12.0, 20.38], [-12.03, 0.0, 20.39], [-11.94, 2.01, 21.8], [-12.13, -2.02, 21.78], [-10.13, -2.08, 23.12], [-9.87, 1.97, 23.16], [-1.87, 4.11, 24.8], [-9.57, -0.13, 24.49], [-11.59, 0.69, 25.31], [-6.01, 10.02, 7.72], [-6.01, 7.74, 7.55], [-14.03, 4.29, 7.55], [-8.01, 8.01, 9.02], [-4.01, 8.01, 9.02], [-4.02, 10.02, 10.47], [-3.99, 6.01, 10.47], [-6.01, 10.02, 11.88], [-6.01, 6.01, 11.88], [-6.01, 8.01, 13.3], [-14.03, 4.01, 13.3], [-4.01, 4.01, 14.71], [-4.01, 8.01, 14.71], [-4.01, 10.02, 16.13], [-4.01, 6.01, 16.13], [-6.01, 10.02, 17.55], [-6.01, 6.01, 17.55], [-6.01, 8.01, 18.96], [-14.03, 4.01, 18.96], [-4.0, 4.03, 20.38], [-4.01, 8.02, 20.36], [-4.06, 9.99, 21.79], [-3.96, 6.04, 21.79], [-13.96, 1.99, 23.22], [-14.06, 5.98, 23.2], [-6.26, 8.03, 24.68], [-13.78, 4.0, 24.68], [-4.01, 8.02, 25.38], [-6.01, 2.01, 7.72], [-6.01, -0.28, 7.55], [-2.0, 0.29, 7.55], [-8.01, -0.0, 9.02], [-4.01, -0.0, 9.02], [-4.02, 2.0, 10.47], [-8.0, 10.01, 10.47], [-6.01, 2.0, 11.88], [-6.01, -2.0, 11.88], [-6.01, 0.0, 13.3], [-2.0, 0.0, 13.3], [-8.01, 8.01, 14.71], [-4.01, 0.0, 14.71], [-4.01, 2.0, 16.13], [-8.01, 10.02, 16.13], [-6.01, 2.0, 17.55], [-6.01, -2.0, 17.55], [-6.01, 0.0, 18.96], [-2.0, 0.0, 18.96], [-8.03, 8.02, 20.39], [-4.0, 0.0, 20.38], [-3.9, 2.02, 21.79], [-8.1, 10.02, 21.8], [-6.08, 10.03, 23.22], [-2.0, 2.0, 23.38], [-6.47, 0.14, 24.49], [-2.13, -0.11, 24.81], [-4.44, -0.67, 25.3], [-8.02, 6.7, 42.81], [-10.69, 8.04, 42.85], [-9.35, 4.03, 39.86], [-8.02, 6.71, 39.84], [-8.02, 6.7, 36.83], [-9.36, 4.03, 36.83], [-9.36, 4.03, 33.8], [-8.02, 6.7, 33.8], [-7.98, 6.67, 30.83], [-9.4, 3.98, 30.82], [-9.62, 4.13, 27.88], [-7.94, 6.57, 27.93], [-5.34, -1.31, 42.81], [-8.02, 0.02, 42.85], [-10.69, 8.04, 39.86], [-5.35, -1.31, 39.84], [-5.35, -1.31, 36.83], [-10.69, 8.04, 36.83], [-10.69, 8.04, 33.8], [-5.35, -1.31, 33.8], [-5.32, -1.28, 30.75], [-10.65, 8.09, 30.82], [-10.42, 7.94, 27.89], [-5.11, -1.21, 27.54], [-6.68, 2.69, 42.81], [-9.35, 4.03, 42.85], [-8.02, 0.03, 39.86], [-6.68, 2.7, 39.84], [-6.68, 2.7, 36.83], [-8.02, 0.02, 36.83], [-8.02, 0.02, 33.8], [-6.68, 2.7, 33.8], [-6.73, 2.7, 30.75], [-8.02, 0.02, 30.57], [-8.02, 0.02, 27.29], [-6.99, 2.74, 27.57], [-4.01, 8.04, 42.81], [-6.68, 9.37, 42.85], [-5.34, 5.37, 39.86], [-4.01, 8.04, 39.84], [-4.01, 8.04, 36.83], [-5.35, 5.37, 36.83], [-5.35, 5.37, 33.8], [-4.01, 8.04, 33.8], [-4.01, 8.04, 30.8], [-5.35, 5.35, 30.77], [-5.36, 5.29, 27.64], [-4.01, 8.03, 27.71], [-1.34, 0.02, 42.81], [-4.01, 1.36, 42.85], [-6.68, 9.38, 39.86], [-1.34, 0.03, 39.84], [-1.34, 0.02, 36.83], [-6.68, 9.37, 36.83], [-6.68, 9.37, 33.8], [-1.34, 0.02, 33.8], [-1.34, 0.01, 30.87], [-6.69, 9.35, 30.76], [-6.62, 9.32, 27.66], [-1.3, -0.02, 28.07], [-2.67, 4.03, 42.81], [-5.34, 5.37, 42.85], [-4.01, 1.36, 39.86], [-2.67, 4.03, 39.84], [-2.68, 4.03, 36.83], [-4.01, 1.36, 36.83], [-4.01, 1.36, 33.8], [-2.68, 4.03, 33.8], [-2.68, 4.05, 30.87], [-4.07, 1.38, 30.75], [-3.84, 1.49, 27.75], [-2.72, 4.07, 28.07], [-12.02, 5.37, 42.81], [-14.7, 6.7, 42.85], [-13.36, 2.7, 39.86], [-12.02, 5.37, 39.84], [-12.03, 5.37, 36.83], [-13.36, 2.7, 36.83], [-13.36, 2.7, 33.8], [-12.03, 5.37, 33.8], [-12.06, 5.4, 30.82], [-13.36, 2.72, 30.76], [-13.41, 2.74, 27.66], [-12.11, 5.49, 27.93], [-9.35, -2.65, 42.81], [-12.02, -1.31, 42.85], [-14.7, 6.7, 39.86], [-9.35, -2.65, 39.84], [-9.36, -2.65, 36.83], [-14.7, 6.7, 36.83], [-14.7, 6.7, 33.8], [-9.36, -2.65, 33.8], [-9.31, -2.65, 30.75], [-14.7, 6.72, 30.76], [-14.69, 6.77, 27.64], [-9.05, -2.7, 27.57], [-10.69, 1.36, 42.81], [-13.36, 2.7, 42.85], [-12.02, -1.31, 39.86], [-10.69, 1.36, 39.84], [-10.69, 1.36, 36.83], [-12.03, -1.31, 36.83], [-12.03, -1.31, 33.8], [-10.69, 1.36, 33.8], [-10.72, 1.32, 30.75], [-11.97, -1.33, 30.76], [-12.2, -1.44, 27.76], [-10.93, 1.25, 27.54]], "relaxed_positions_A": [[-10.02, 6.01, 7.72], [-10.02, 3.73, 7.55], [-6.01, 4.29, 7.55], [-12.02, 4.01, 9.02], [-8.01, 4.0, 9.02], [-8.03, 6.01, 10.47], [-8.0, 2.0, 10.47], [-10.02, 6.01, 11.88], [-10.02, 2.0, 11.88], [-10.02, 4.01, 13.3], [-6.01, 4.01, 13.3], [-8.01, 0.0, 14.71], [-8.01, 4.01, 14.71], [-8.01, 6.01, 16.13], [-8.01, 2.0, 16.13], [-10.02, 6.01, 17.55], [-10.02, 2.0, 17.55], [-10.02, 4.01, 18.96], [-6.01, 4.01, 18.96], [-8.01, 0.0, 20.35], [-8.02, 4.07, 20.37], [-8.05, 6.04, 21.87], [-7.92, 2.05, 21.7], [-5.9, 2.08, 23.11], [-5.98, 6.04, 23.19], [-9.88, 3.86, 24.79], [-5.45, 4.07, 24.57], [-7.55, 3.5, 25.41], [-10.02, -2.0, 7.72], [-14.02, 7.74, 7.55], [-10.02, 8.3, 7.55], [-16.03, 8.01, 9.02], [-12.02, 8.01, 9.02], [-8.03, -2.01, 10.47], [-12.01, 6.01, 10.47], [-10.02, -2.0, 11.88], [-14.03, 6.01, 11.88], [-14.03, 8.01, 13.3], [-10.02, 8.01, 13.3], [-12.02, 4.01, 14.71], [-12.02, 8.01, 14.71], [-8.01, -2.0, 16.13], [-12.02, 6.01, 16.13], [-10.02, -2.0, 17.55], [-14.03, 6.01, 17.55], [-14.03, 8.01, 18.96], [-10.02, 8.01, 18.96], [-12.01, 4.01, 20.39], [-12.01, 7.95, 20.37], [-8.11, -2.04, 21.71], [-11.99, 5.99, 21.87], [-10.02, 6.02, 23.39], [-6.18, -1.97, 23.16], [-14.58, 7.96, 24.57], [-10.15, 8.17, 24.79], [-12.49, 8.54, 25.41], [-14.02, 2.01, 7.72], [-2.0, 3.73, 7.55], [-10.02, 0.29, 7.55], [-4.01, 4.01, 9.02], [-12.02, -0.0, 9.02], [-12.04, 2.0, 10.47], [-12.01, -2.01, 10.47], [-2.0, 6.01, 11.88], [-2.0, 2.0, 11.88], [-2.0, 4.01, 13.3], [-10.02, 0.0, 13.3], [0.0, 0.0, 14.71], [-12.02, 0.0, 14.71], [-12.02, 2.0, 16.13], [-12.02, -2.0, 16.13], [-14.03, 2.0, 17.55], [-2.0, 2.0, 17.55], [-2.0, 4.01, 18.96], [-10.02, 0.0, 18.96], [-4.02, 12.0, 20.38], [-12.03, 0.01, 20.39], [-11.94, 2.02, 21.81], [-12.14, -2.02, 21.78], [-10.14, -2.07, 23.11], [-9.85, 1.98, 23.15], [-1.9, 4.13, 24.83], [-9.64, -0.12, 24.5], [-11.64, 0.72, 25.33], [-6.01, 10.02, 7.72], [-6.01, 7.74, 7.55], [-14.03, 4.29, 7.55], [-8.01, 8.01, 9.02], [-4.01, 8.01, 9.02], [-4.02, 10.02, 10.47], [-3.99, 6.01, 10.47], [-6.01, 10.02, 11.88], [-6.01, 6.01, 11.88], [-6.01, 8.01, 13.3], [-14.03, 4.01, 13.3], [-4.01, 4.01, 14.71], [-4.01, 8.01, 14.71], [-4.01, 10.02, 16.13], [-4.01, 6.01, 16.13], [-6.01, 10.02, 17.55], [-6.01, 6.01, 17.55], [-6.01, 8.01, 18.96], [-14.03, 4.01, 18.96], [-4.0, 4.03, 20.38], [-4.01, 8.02, 20.37], [-4.06, 10.0, 21.79], [-3.96, 6.03, 21.79], [-13.96, 2.0, 23.22], [-14.06, 5.99, 23.19], [-6.26, 8.02, 24.69], [-13.78, 4.0, 24.68], [-4.01, 8.02, 25.39], [-6.01, 2.01, 7.72], [-6.01, -0.28, 7.55], [-2.0, 0.29, 7.55], [-8.01, -0.0, 9.02], [-4.01, -0.0, 9.02], [-4.02, 2.0, 10.47], [-8.0, 10.01, 10.47], [-6.01, 2.0, 11.88], [-6.01, -2.0, 11.88], [-6.01, 0.0, 13.3], [-2.0, 0.0, 13.3], [-8.01, 8.01, 14.71], [-4.01, 0.0, 14.71], [-4.01, 2.0, 16.13], [-8.01, 10.02, 16.13], [-6.01, 2.0, 17.55], [-6.01, -2.0, 17.55], [-6.01, 0.0, 18.96], [-2.0, 0.0, 18.96], [-8.03, 8.01, 20.39], [-4.0, -0.0, 20.39], [-3.89, 2.02, 21.78], [-8.1, 10.01, 21.81], [-6.08, 10.02, 23.22], [-2.0, 2.0, 23.38], [-6.39, 0.13, 24.5], [-2.11, -0.12, 24.83], [-4.4, -0.7, 25.34], [-8.02, 6.7, 42.82], [-10.69, 8.04, 42.87], [-9.35, 4.03, 39.87], [-8.02, 6.7, 39.86], [-8.02, 6.7, 36.84], [-9.36, 4.03, 36.84], [-9.36, 4.03, 33.82], [-8.02, 6.7, 33.82], [-7.98, 6.67, 30.84], [-9.4, 3.99, 30.84], [-9.62, 4.12, 27.9], [-7.94, 6.57, 27.95], [-5.34, -1.31, 42.82], [-8.02, 0.02, 42.87], [-10.69, 8.04, 39.87], [-5.34, -1.31, 39.86], [-5.35, -1.31, 36.84], [-10.69, 8.04, 36.84], [-10.69, 8.04, 33.82], [-5.35, -1.31, 33.82], [-5.32, -1.28, 30.76], [-10.65, 8.08, 30.84], [-10.42, 7.94, 27.9], [-5.11, -1.23, 27.56], [-6.68, 2.69, 42.82], [-9.35, 4.03, 42.87], [-8.01, 0.02, 39.87], [-6.68, 2.7, 39.86], [-6.68, 2.69, 36.84], [-8.02, 0.02, 36.84], [-8.02, 0.02, 33.82], [-6.68, 2.69, 33.82], [-6.73, 2.69, 30.76], [-8.02, 0.02, 30.61], [-8.02, 0.02, 27.24], [-7.0, 2.74, 27.58], [-4.01, 8.04, 42.82], [-6.68, 9.37, 42.87], [-5.34, 5.37, 39.87], [-4.01, 8.04, 39.86], [-4.01, 8.04, 36.84], [-5.35, 5.37, 36.84], [-5.35, 5.37, 33.82], [-4.01, 8.04, 33.82], [-4.01, 8.04, 30.81], [-5.35, 5.35, 30.79], [-5.36, 5.29, 27.65], [-4.01, 8.04, 27.72], [-1.34, 0.02, 42.82], [-4.01, 1.36, 42.87], [-6.68, 9.37, 39.87], [-1.34, 0.02, 39.86], [-1.34, 0.02, 36.84], [-6.68, 9.37, 36.84], [-6.68, 9.37, 33.82], [-1.34, 0.02, 33.82], [-1.34, 0.01, 30.89], [-6.68, 9.35, 30.78], [-6.62, 9.32, 27.69], [-1.29, -0.01, 28.1], [-2.67, 4.03, 42.82], [-5.34, 5.36, 42.87], [-4.01, 1.36, 39.87], [-2.67, 4.03, 39.86], [-2.68, 4.03, 36.84], [-4.01, 1.36, 36.84], [-4.01, 1.36, 33.82], [-2.68, 4.03, 33.82], [-2.67, 4.04, 30.89], [-4.07, 1.37, 30.78], [-3.85, 1.49, 27.75], [-2.73, 4.07, 28.1], [-12.02, 5.36, 42.82], [-14.69, 6.7, 42.87], [-13.36, 2.69, 39.87], [-12.02, 5.37, 39.86], [-12.03, 5.37, 36.84], [-13.36, 2.69, 36.84], [-13.36, 2.69, 33.82], [-12.03, 5.37, 33.82], [-12.06, 5.39, 30.84], [-13.36, 2.72, 30.79], [-13.42, 2.75, 27.69], [-12.11, 5.49, 27.95], [-9.35, -2.65, 42.82], [-12.02, -1.31, 42.87], [-14.69, 6.7, 39.87], [-9.35, -2.65, 39.86], [-9.36, -2.65, 36.84], [-14.7, 6.7, 36.84], [-14.7, 6.7, 33.82], [-9.36, -2.65, 33.82], [-9.31, -2.65, 30.76], [-14.7, 6.72, 30.79], [-14.69, 6.78, 27.66], [-9.03, -2.7, 27.57], [-10.69, 1.36, 42.82], [-13.36, 2.69, 42.87], [-12.02, -1.31, 39.87], [-10.69, 1.36, 39.86], [-10.69, 1.36, 36.84], [-12.03, -1.31, 36.84], [-12.03, -1.31, 33.82], [-10.69, 1.36, 33.82], [-10.71, 1.32, 30.76], [-11.97, -1.33, 30.78], [-12.19, -1.44, 27.76], [-10.92, 1.27, 27.56]], "largest_force_eV_per_A": 0.055}, "notes_on_the_results": {"warnings": ["AlAs's bare levels, and so the dipole, are those of its partly filled plane, and may be far from a real surface's. So may the line-up, where the crystals hardly bond.", "Alone, the slab of AlAs has rearranged, moving an atom of Al by 1.4 Å. Its bare levels are that slab's, and the work is measured against it."]}, "run_times": ["structure search with the learned potential PET-MAD and D3 (248 atoms): 496 s on 16 vCPUs (AMD EPYC).", "r²SCAN+rVV10 potentials and edges of a bulk crystal in our DFT code, 2 runs (2 atoms): 4 s each on 16 vCPUs (AMD EPYC).", "HSE06 band edges of a bulk crystal in our DFT code, 2 runs (2 atoms): 4 to 6 s each on 16 vCPUs (AMD EPYC).", "r²SCAN+rVV10 relaxation of a slab in our DFT code, 5 runs (108 to 248 atoms): 75 to 1,551 s each on 16 vCPUs (AMD EPYC, Intel Xeon).", "r²SCAN+rVV10 single point of a slab in our DFT code, 5 runs (108 to 248 atoms): 66 to 735 s each on 16 vCPUs (AMD EPYC, Intel Xeon)."]}